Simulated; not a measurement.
{"property": "ideal tensile strength", "host": "CaO", "host_structure": "rock-salt", "load": "tension along [1 1 0]", "series": ["Ideal strengths of rock-salt CaO", "The ideal strength of rock-salt crystals in tension along [1 1 0]"], "definition": "The crystal is stretched along [1 1 0], which is z, with its atoms and the other five stresses relaxed. The x axis is along [0 0 1]. The ideal strength is the first peak of the true stress against the engineering strain, along a path that keeps the cell's periodicity and the symmetry that the load leaves. It is an upper bound for a crystal with no defects, and real ones usually fail far below it.", "method": "r²SCAN, PBEsol and RPBE each relaxed the crystal and followed its own path, in VASP 6.6.1 (a patched build), in a cell of 2 atoms with 512 k-points and Gaussian smearing of 0.07 eV. All values are from plane waves to 600 eV and the PAW datasets Ca_sv_GW and O_GW_new. Stresses were corrected for the basis's Pulay stress. An optimiser of ours relaxed whatever the load's symmetry leaves free, until what was left should change the stress by about 1% or 0.02 GPa, though a point, even the peak, can be some 6% high where the crystal is about to give way. The highest point was then nudged, within that symmetry, and relaxed again more tightly. A fall of under 2% or 0.03 GPa isn't counted as a peak. The peak is the highest calculated point, so its strain can be off by half a step, and its stress can be about 2% low. HSE06 is a single point at r²SCAN's peak, on 216 k-points. Its stress is the slope of its energy along that path, with r²SCAN's change to the finer mesh added, so it only estimates its own peak. The runs had no spin. r²SCAN's path was tested near its highest stress, and further back if it was unstable there. The test took the phonons by finite displacements (Phonopy), at the 16 wavevectors of a supercell of 32 atoms with 16 k-points, and long waves in every direction from the elastic constants under that stress. It misses instabilities at other wavevectors, and any that has healed by that strain. Wavevectors are in the conventional cell's reciprocal vectors. A long wave's stiffness isn't given where a phonon at Γ is imaginary. Gaps are those on the k-mesh. There is no spin–orbit coupling, zero-point motion or temperature.", "known_errors": "On the cases calculated so far, the main method missed its check against published measurements, most of them taken from abstracts or at second hand: the limit in tension should be at least the strength of the best whiskers, nanowires and sheets, and was 2.4 times that at the median of 31 axes. But it was over 10% below in 5, mostly fcc metals along [1 1 0], whose measurements are themselves doubtful. Over all, the order was right in 84% of the pairs whose measurements differ by over 30%. In a sample of cases, a finer k-mesh with less smearing moved most peaks by under 1%, but several metals' by up to 7%. Where a curve pauses, the mesh can also decide whether that pause counts as the first peak, and so change the value severalfold. Single points in a second code, our DFT code, on the same structures gave most peak stresses within 2%, and all over 1 GPa within 6%. Where PBEsol's peak was estimated in the same way as HSE06's, as a test, it missed that functional's own by 1% at the median, but by over 10% in a few cases.", "peak_stress_GPa": {"r2SCAN": 25.2, "PBEsol": 24.5, "RPBE": 18.8, "HSE06": 24.2}, "agreement": "The methods span 6.4 GPa, or 28% of their mean size.", "strain_at_the_peak_percent": {"r2SCAN": 30.0, "PBEsol": 30.0, "RPBE": 27.5}, "how_the_path_ends": {"r2SCAN, PBEsol and RPBE": "The stress passes through a smooth peak."}, "earlier_instability": "In r²SCAN the path becomes unstable at about 15.1% strain and 20.4 GPa, which is 81% of its highest stress, by a soft phonon at Γ. Beyond that the crystal would leave this path. It may fail there, or turn into a less symmetric form that carries more, which wasn't followed.", "peak_stress_over_modulus_under_this_load_r2SCAN": 0.128, "unstrained_crystal": {"space_group": "Fm-3m (225)", "conventional_cell_to_which_the_indices_refer": {"r2SCAN": {"a_ang": 4.792}, "PBEsol": {"a_ang": 4.764}, "RPBE": {"a_ang": 4.886}}, "modulus_under_this_load_from_the_elastic_constants_r2SCAN_GPa": 197, "the_same_from_a_parabola_through_the_path's_first_three_points_r2SCAN_GPa": 197, "structure_r2SCAN": {"cell_ang": [[2.396, -1.694, 1.694], [2.396, 1.694, 1.694], [0.0, 0.0, 3.388]], "atoms_ang": ["Ca 0.000 0.000 0.000", "O 2.396 0.000 3.388"]}}, "path_r2SCAN": {"columns": ["strain_percent", "stress_GPa", "energy_meV_per_atom", "volume_change_percent", "strain_along_x_percent", "strain_along_y_percent", "the_Ca–O_bond_that_stretches_most_ang", "gap_eV"], "rows": ["0.0 | 0.0 | 0.0 | 0.0 | 0.0 | 0.0 | 2.396 | 4.2", "1.0 | 1.93 | 0.8 | 0.6 | -0.2 | -0.2 | 2.405 | 4.17", "2.5 | 4.68 | 5.1 | 1.4 | -0.5 | -0.5 | 2.42 | 4.12", "5.0 | 8.83 | 19.4 | 2.8 | -1.1 | -1.0 | 2.445 | 4.03", "7.5 | 12.5 | 41.8 | 4.3 | -1.7 | -1.3 | 2.473 | 3.94", "10.0 | 15.6 | 71.0 | 5.9 | -2.3 | -1.4 | 2.502 | 3.85", "12.5 | 18.2 | 105.9 | 7.5 | -2.9 | -1.5 | 2.533 | 3.76", "15.0 | 20.4 | 145.4 | 9.3 | -3.5 | -1.5 | 2.565 | 3.67", "17.5 | 22.0 | 188.6 | 11.1 | -4.1 | -1.4 | 2.598 | 3.58", "20.0 | 23.3 | 234.6 | 13.0 | -4.7 | -1.2 | 2.633 | 3.51", "22.5 | 24.2 | 282.7 | 15.0 | -5.2 | -1.0 | 2.669 | 3.39", "25.0 | 24.9 | 332.2 | 17.2 | -5.6 | -0.7 | 2.705 | 3.18", "27.5 | 25.2 | 382.5 | 19.3 | -6.1 | -0.3 | 2.742 | 2.98", "30.0 | 25.2 | 433.1 | 21.6 | -6.6 | 0.1 | 2.78 | 2.79", "32.5 | 25.1 | 483.7 | 24.0 | -7.0 | 0.6 | 2.819 | 2.62", "35.0 | 24.8 | 533.9 | 26.5 | -7.4 | 1.2 | 2.858 | 2.45", "37.5 | 24.3 | 583.3 | 29.0 | -7.7 | 1.7 | 2.898 | 2.3"]}, "tests_of_stability_r2SCAN": {"columns": ["strain_percent", "lowest_phonon", "stiffness_of_the_softest_long_wave_GPa"], "rows": ["15.0 | 0.55 THz at Γ | 15.4", "17.5 | 3.16i THz at Γ | –", "20.0 | 4.40i THz at Γ | –", "22.5 | 5.29i THz at Γ | –"]}, "path_PBEsol_strain_percent_and_stress_GPa": "0.0 0.0; 1.0 1.9; 2.5 4.59; 5.0 8.65; 7.5 12.2; 10.0 15.3; 12.5 17.8; 15.0 19.9; 17.5 21.6; 20.0 22.8; 22.5 23.7; 25.0 24.2; 27.5 24.5; 30.0 24.5; 32.5 24.4; 35.0 24.0", "path_RPBE_strain_percent_and_stress_GPa": "0.0 -0.01; 1.0 1.63; 2.5 3.92; 5.0 7.31; 7.5 10.2; 10.0 12.6; 12.5 14.5; 15.0 16.0; 17.5 17.1; 20.0 18.0; 22.5 18.5; 25.0 18.7; 27.5 18.8; 30.0 18.6; 32.5 18.5; 35.0 18.1", "at_the_highest_stress_r2SCAN": {"space_group": "Immm (71)", "stresses_xx_yy_zz_yz_xz_xy_GPa_tension_positive": [-0.02, 0.0, 25.2, 0.0, 0.0, 0.0], "bonds_in_the_cell_with_their_lengths_unstrained_and_here_ang": ["4 Ca–O: 2.40 to 2.78", "2 Ca–O: 2.40 to 2.24"], "structure": {"cell_ang": [[2.238, -1.696, 2.202], [2.238, 1.696, 2.202], [0.0, 0.0, 4.405]], "atoms_ang": ["Ca 0.000 0.000 0.000", "O 2.238 0.000 4.405"]}}, "gaps_there_on_HSE06's_mesh_eV": {"HSE06": 3.54, "r2SCAN": 2.79}, "run_times": ["r²SCAN relaxation of the crystal, in VASP (2 atoms): 82 s on 16 vCPUs (AMD EPYC).", "r²SCAN relaxations along the path, in VASP (2 atoms): 297 s on 16 vCPUs (Intel Xeon).", "HSE06 single point at the peak, in VASP (2 atoms): 136 s on 32 vCPUs (Intel Xeon).", "r²SCAN single point at the peak, in VASP (2 atoms): 17 s on 16 vCPUs (Intel Xeon).", "r²SCAN phonons and stiffness of the unstrained crystal, in VASP (32 atoms): 330 s on 32 vCPUs (AMD EPYC).", "r²SCAN phonons and stiffness of the strained crystal, in VASP, 4 runs (32 atoms): 421 to 1,071 s each on 32 vCPUs (AMD EPYC).", "PBEsol relaxation of the crystal, in VASP (2 atoms): 10 s on 16 vCPUs (AMD EPYC).", "PBEsol relaxations along the path, in VASP (2 atoms): 168 s on 16 vCPUs (AMD EPYC).", "RPBE relaxation of the crystal, in VASP (2 atoms): 12 s on 16 vCPUs (Intel Xeon).", "RPBE relaxations along the path, in VASP (2 atoms): 117 s on 16 vCPUs (AMD EPYC)."]}